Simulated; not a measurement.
{"property": "nucleation of a metal on a surface: a small cluster, flat against heaped", "metal": "Rh", "atoms": 2, "substrate": "TiN(111), with a full layer of O in the places of the next N", "series": ["Rh clusters on TiN(111), with a full layer of O in the places of the next N, by the number of atoms", "Clusters of 2 atoms on TiN(111), with a full layer of O in the places of the next N, by the metal", "Clusters of 2 Rh atoms, by the substrate"], "slab": "The slab was cut from the bulk crystal, with 7 atomic layers, of which 4 are Ti. The lowest 3 are held at the bulk's places. A held layer of O covers its back. Its cell has 108 atoms. The full, ordered layer is an idealised ending.", "method": "Plane-wave PAW DFT, with a dipole correction, a 3×3 k-mesh and 0.15 eV of Gaussian smearing, from which the energies are extrapolated to none. r²SCAN+rVV10 (cutoff 570 eV) chose the structures. RPBE (510 eV) and PBEsol (510 eV) relaxed those again wherever they give a value, with no wider search. All are on r²SCAN+rVV10's lattice. In the DFT code each final energy had a search for lower electronic states with collinear spins, which doesn't try every magnetic order. There is no spin–orbit, zero-point or thermal term, and no vibrations were calculated. The free atom is in each method's lowest state, which needn't be the real atom's.", "search": "The learned potentials PET-MAD-S v1.6.0 and PET-OMat-S v1.0.0 (with D3) and a third one relaxed 350 random, grown and altered starts, and any that split or came within 4.3 Å of its periodic image was dropped. r²SCAN+rVV10 at 450 eV on a 2×2 k-mesh shifted off Γ began to relax 16 of their low structures, and went on with 8, of which 5 had the full settings. A potential also chose some of the relaxations' steps, but every structure here ends on DFT's own forces (at most 0.06 eV/Å, or 0.08 in the other relaxed methods).", "definitions": "A cluster is heaped if an atom sits on top of others, or stands over 1.2 Å above one and clearly further from the slab, so an upright one counts. Any other is called flat, and can be tilted, puckered or even three-dimensional. Either may be a saddle. One under which a bond of the slab has parted counts apart, as reacted. Reactions, alloying and defects weren't searched for. But for their difference, the energies are of the lower of flat and heaped, and a positive binding is a gain.", "known_errors": "This method missed our own marks against measurements. In r²SCAN+rVV10, dimers' binding on metals had a median error of 47% (0.09 eV; always guessing the measured median gives 34%), too strong in 6 of 14, with the right sign in 10 of 11 changes over 0.1 eV. Lone atoms' binding, nearly all on metals, had a median error of 26% (0.53 eV; always guessing the measured median gives 15%), too strong in 21 of 26, with the right sign in 48 of 62 changes over 0.1 eV. Whether the flat cluster of six is the lower gave the observed wetting in 50 of 59 pairs, and wrongly said 'wets' in 9 and 'does not wet' in 0, while guessing that metals alone are wetted gets 50. No nitride, silica or passivated face was among these. A search of twice the effort from another seed, on 25 random pairs of this sort, ended over 0.1 eV lower for 8 of 129 structures and as much higher for 1 (by at most 1.2 eV, or 11% of that one's binding against free atoms). It found 6 forms that the first hadn't, and missed 3. With a denser mesh (and a metal one layer thicker) or a wider sheet, the binding per atom of 12 clusters of four against free atoms moved by at most 0.09 eV (2%). Heaped less flat moved by at most 0.11 eV (10% of its mean size), but for one case whose new search missed the lowest heap, by 2.0 eV.", "doubts": ["Some of these results are doubtful; see the notes after them."], "energies_eV": {"heaped less flat, for the whole cluster (positive if flat is lower)": {"r²SCAN+rVV10": 0.97, "RPBE": 0.25, "PBEsol": 1.12}, "binding per atom, against lone adatoms": {"r²SCAN+rVV10": 0.19, "RPBE": 0.24, "PBEsol": 0.0}, "binding of the last atom, against a lone adatom": {"r²SCAN+rVV10": 0.39, "RPBE": 0.47, "PBEsol": 0.0}, "energy per atom over the bulk metal": {"r²SCAN+rVV10": 3.27, "RPBE": 3.15, "PBEsol": 3.39}, "binding per atom, against free atoms": {"r²SCAN+rVV10": 2.52, "RPBE": 1.84, "PBEsol": 3.29}}, "agreement_on_the_sign": {"heaped less flat, for the whole cluster (positive if flat is lower)": "all 3 methods agree", "binding per atom, against lone adatoms": "too close to tell, as a value is within 0.04 eV of zero"}, "reacted_over_the_lowest_intact_in_r²SCAN+rVV10_eV": -0.65, "structures_in_r²SCAN+rVV10": {"surface_cell_ang": [[10.35, 0.0], [-5.17, 8.96]], "flat": {"shape": "a line", "raised_atoms": 0, "distances_between_neighbours_ang": [2.56], "each_atom's_nearest_in_the_slab_ang": ["O 2.09, O 2.22", "O 2.07, O 2.20"], "heights_over_the_clean_slab's_highest_atom_but_H_ang": [1.54, 1.52], "largest_move_of_a_slab_atom_but_H_ang": 0.12, "bader_charge_e": 0.93, "atoms'_Hirshfeld_moments_muB": [1.4, 1.4], "moment_of_the_cell_muB": 2.8, "work_function_eV": 4.23, "binding_within_the_cluster_lifted_off_and_frozen_eV": 2.08, "binding_of_that_frozen_cluster_to_the_slab_eV": 2.96, "distance_to_its_periodic_image_ang": 8.2, "atoms_from_its_middle_ang": ["Rh 1.08 0.68 0.01", "Rh -1.08 -0.68 -0.01"], "nearest_slab_atoms_ang": ["O 0.09 -1.52 -1.50", "O 0.03 1.68 -1.49", "O -2.55 0.11 -1.44", "O 2.67 0.08 -1.43", "Ti 0.91 0.09 -2.48", "Ti -1.67 -1.40 -2.50", "O -2.53 -2.91 -1.51", "O 2.64 3.08 -1.52"]}, "heaped": {"shape": "a line", "raised_atoms": 1, "distances_between_neighbours_ang": [2.34], "each_atom's_nearest_in_the_slab_ang": ["O 4.12", "O 2.26, O 2.26, O 2.26"], "heights_over_the_clean_slab's_highest_atom_but_H_ang": [3.86, 1.53], "largest_move_of_a_slab_atom_but_H_ang": 0.07, "bader_charge_e": 0.69, "atoms'_Hirshfeld_moments_muB": [2.6, 2.0], "moment_of_the_cell_muB": 4.8, "work_function_eV": 4.27, "binding_within_the_cluster_lifted_off_and_frozen_eV": 2.36, "binding_of_that_frozen_cluster_to_the_slab_eV": 1.71, "distance_to_its_periodic_image_ang": 10.3, "atoms_from_its_middle_ang": ["Rh -0.03 -0.11 1.17", "Rh 0.03 0.11 -1.17"], "nearest_slab_atoms_ang": ["O -1.68 0.11 -2.64", "O 0.89 1.60 -2.64", "O 0.90 -1.38 -2.64", "Ti -0.84 -1.40 -3.69", "Ti 1.78 0.11 -3.69", "Ti -0.84 1.63 -3.69"]}, "reacted": {"shape": "a line", "distances_between_neighbours_ang": [2.42], "each_atom's_nearest_in_the_slab_ang": ["O 2.02, O 2.09, O 2.20", "O 2.02, O 2.09, O 2.20"], "heights_over_the_clean_slab's_highest_atom_but_H_ang": [0.88, 0.88], "slab_bonds_parted": {"O–Ti": 1}, "largest_move_of_a_slab_atom_but_H_ang": 1.13, "bader_charge_e": 0.63, "atoms'_Hirshfeld_moments_muB": [0.0, 0.0], "moment_of_the_cell_muB": 0.0, "work_function_eV": 4.89, "distance_to_its_periodic_image_ang": 8.3, "atoms_from_its_middle_ang": ["Rh 0.00 -1.21 0.00", "Rh 0.00 1.21 0.00"], "nearest_slab_atoms_ang": ["O 1.61 0.00 -0.09", "O -1.91 -1.57 -0.78", "O -1.91 1.57 -0.78", "O 0.82 3.09 -0.80", "O 0.82 -3.09 -0.80", "Ti 1.72 -1.44 -1.71", "Ti 1.72 1.44 -1.72", "Ti -0.97 0.00 -1.92", "Ti -0.89 -2.95 -1.82", "Ti -0.89 2.95 -1.82", "N -0.06 -1.50 -3.05", "N -0.06 1.51 -3.05"]}}, "lone_adatom": {"binding_against_the_free_atom_eV": {"r²SCAN+rVV10": 2.33, "RPBE": 1.6, "PBEsol": 3.28}, "in_r²SCAN+rVV10": {"each_atom's_nearest_in_the_slab_ang": ["O 2.13, O 2.13, O 2.13"], "heights_over_the_clean_slab's_highest_atom_but_H_ang": [1.0], "largest_move_of_a_slab_atom_but_H_ang": 0.21, "bader_charge_e": 0.25, "atoms'_Hirshfeld_moments_muB": [0.0], "moment_of_the_cell_muB": 0.0, "work_function_eV": 5.0}}, "free_atom's_unpaired_electrons": {"r²SCAN+rVV10": 3.0, "RPBE": 3.0, "PBEsol": 3.0}, "bulk_metal_cohesive_energy_eV": {"r²SCAN+rVV10": 5.79, "RPBE": 4.99, "PBEsol": 6.67}, "clean_slab_in_r²SCAN+rVV10": {"work_function_eV": 5.64}, "notes_on_the_results": {"doubts": ["With 2 Rh a reacted structure lies lower in r²SCAN+rVV10, so the intact ones that the energies use are only metastable."]}, "run_times": ["relaxations with a learned potential, and not DFT, 6 runs (109 to 110 atoms): 1 to 17 s each on one shared H100.", "search for a cluster's structures on the learned potential PET-MAD-S v1.6.0, 2 runs (109 to 110 atoms): 349 to 388 s each on 8 vCPUs (AMD EPYC).", "search for a cluster's structures on the learned potential PET-OMat-S v1.0.0, 2 runs (109 to 110 atoms): 93 to 297 s each on 8 vCPUs (AMD EPYC, Intel Xeon).", "r²SCAN+rVV10 points of a first look at a cluster, in the DFT code, 10 runs (109 to 110 atoms): 96 to 431 s each on 16 vCPUs (AMD EPYC, Intel Xeon).", "r²SCAN+rVV10 points of a first look at a cluster (first steps chosen on PET-MAD-S v1.6.0, corrected to them), in the DFT code, 6 runs (109 to 110 atoms): 136 to 295 s each on 16 vCPUs (AMD EPYC, Intel Xeon).", "r²SCAN+rVV10 points of a first look at a cluster (first steps chosen on PET-OMat-S v1.0.0, corrected to them), in the DFT code, 7 runs (109 to 110 atoms): 192 to 872 s each on 16 vCPUs (AMD EPYC, Intel Xeon).", "r²SCAN+rVV10 points that relax a cluster (first steps chosen on PET-MAD-S v1.6.0, corrected to them), in the DFT code, 2 runs (110 atoms): 272 to 423 s each on 16 vCPUs (AMD EPYC).", "r²SCAN+rVV10 points that relax a cluster (first steps chosen on PET-OMat-S v1.0.0, corrected to them), in the DFT code (110 atoms): 602 s on 16 vCPUs (AMD EPYC).", "r²SCAN+rVV10 points that relax a cluster, with the search for lower states, in the DFT code, 4 runs (109 to 110 atoms): 583 to 1,140 s each on 32 vCPUs (AMD EPYC, Intel Xeon).", "r²SCAN+rVV10 points that relax a cluster, with the search for lower states (first steps chosen on PET-MAD-S v1.6.0, corrected to them), in the DFT code, 3 runs (109 to 110 atoms): 468 to 1,077 s each on 32 vCPUs (AMD EPYC, Intel Xeon).", "RPBE points that relax a cluster, with the search for lower states, in the DFT code, 3 runs (109 to 110 atoms): 201 to 1,381 s each on 32 vCPUs (AMD EPYC, Intel Xeon).", "PBEsol points that relax a cluster, with the search for lower states, in the DFT code, 3 runs (109 to 110 atoms): 448 to 686 s each on 32 vCPUs (AMD EPYC, Intel Xeon).", "r²SCAN+rVV10 single points of a cluster lifted off its slab, with the search for lower states, in the DFT code, 2 runs (2 atoms): 153 to 216 s each on 8 vCPUs (AMD EPYC).", "r²SCAN+rVV10 relaxation of a clean slab (108 atoms): 559 s on 16 vCPUs (AMD EPYC).", "test of whether clusters break a slab's bonds, on the learned potential PET-MAD-S v1.6.0 (112 atoms): 222 s on 4 vCPUs (AMD EPYC).", "test of whether clusters break a slab's bonds, on the learned potential PET-OMat-S v1.0.0 (112 atoms): 154 s on 4 vCPUs (AMD EPYC).", "drawing of a cluster's random starts, 14 runs (109 to 114 atoms): 2 to 4 s each on 4 vCPUs (AMD EPYC).", "RPBE relaxation of a clean slab, 2 runs (108 atoms): 32 to 301 s each on 16 vCPUs (AMD EPYC).", "PBEsol relaxation of a clean slab, 2 runs (108 atoms): 33 to 298 s each on 16 vCPUs (AMD EPYC).", "r²SCAN+rVV10 single point of a clean slab, with the search for lower states, in the DFT code (108 atoms): 525 s on 16 vCPUs (AMD EPYC).", "r²SCAN+rVV10 states of a free atom in the DFT code (1 atoms): 56 s on 8 vCPUs (AMD EPYC).", "r²SCAN+rVV10 relaxation of a bulk metal in the DFT code (1 atoms): 12 s on 8 vCPUs (AMD EPYC).", "RPBE single point of a clean slab, with the search for lower states, in the DFT code (108 atoms): 273 s on 16 vCPUs (AMD EPYC).", "RPBE states of a free atom in the DFT code (1 atoms): 24 s on 8 vCPUs (AMD EPYC).", "RPBE relaxation of a bulk metal in the DFT code (1 atoms): 8 s on 8 vCPUs (AMD EPYC).", "PBEsol single point of a clean slab, with the search for lower states, in the DFT code (108 atoms): 321 s on 16 vCPUs (AMD EPYC).", "PBEsol states of a free atom in the DFT code (1 atoms): 18 s on 8 vCPUs (AMD EPYC).", "PBEsol relaxation of a bulk metal in the DFT code (1 atoms): 8 s on 8 vCPUs (AMD EPYC)."]}